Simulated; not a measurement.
{"film": "amorphous In–Ga–Zn oxide (In:Ga:Zn = 3:1:1)", "defect": "an oxygen vacancy", "series": "Oxygen vacancies in amorphous In–Ga–Zn oxide (In:Ga:Zn = 3:1:1), from site to site", "method": "Plane-wave PAW DFT in our DFT code, at the one k-point (¼, ¼, ¼) and at the film's own fixed lattice. r²SCAN found the structures, with the middle of a smooth cutoff at 330 eV in the searches and then at 540 eV. HSE06, DD-PBE0 and HISS are single points at those structures, at 510 eV. DD-PBE0 has 1/ε∞ = 0.26 of exact exchange, by the film's calculated ε∞, and HISS is a double range-separated hybrid. An even number of electrons was relaxed without spin, and then tested for a lower magnetic state in r²SCAN, but in the hybrids only at saddles with a narrow gap. \"HSE06, relaxed\" is no single point, but has each structure converged again in HSE06. At each charge DFT relaxed starting structures about the site, and for a full shell that stayed there a learned potential proposed more. The lowest form at the site was taken, which needn't be the lowest in the cell. Where hops were searched, it then settled, step by step, into any lower minimum that it reaches with its electrons kept, either over less than 0.2 eV or, if that minimum is no hop away, by a way no higher than its lowest hop. Values are for the settled form unless they say otherwise. A vacancy lies at that O site of the perfect film which is left over when all O are matched to those by the least movement, so it can move while trapped electrons stay on some of the same metals. An ionised one often settles at another site, and its main level then includes that move. Annealing, which wasn't done, would let an ionised one find lower sites and the glass close up further about it, and so raise its levels. A hop moves an O or H by over 1.5 Å to another site, or changes what an H is bonded to. It keeps any trapped electrons at every minimum and saddle on its way, and in r²SCAN has a barrier back of at least 0.15 eV. Its barrier is r²SCAN's highest saddle over the start, with no zero-point energy or correction for images. Where it has several, those within 0.1 eV of that one were tested too, and some lower ones, as where its prefactor is large. Its rate adds the waiting time over any of them that lengthens the wait by a quarter or more in some method. An untested one may still be the slowest. A rate is along that one way, and counts no time in any minimum but the start. A hop's end may fall further. A single hop may be undone, so these aren't the activation energies of diffusion. Climbing-image nudged elastic bands (NEBs) ran towards the likeliest neighbouring minima. A saddle was sought at each hump, and any that converged was relaxed down both sides, until saddles, or NEBs with no hump, joined the two ends, or a few rounds had run. The lowest hops found are given, with each sort of end in turn. Rates are from harmonic transition-state theory with quantum modes and no thermal expansion, times Skodje and Truhlar's tunnelling factor for a parabolic barrier. A prefactor is one saddle's rate divided by exp(−barrier/kT), so it includes the zero-point energy, which the barrier leaves out. Every method's rate has r²SCAN's prefactor, in which any other mode within 15 cm⁻¹ of zero counts as 15. The modes are the whole cell's, at the lower cutoff. Structures and charges are r²SCAN's. In, Ga and Zn count as bonded to O within 2.65, 2.35 and 2.5 Å, and to H within 2.45, 2.2 and 2.25. A bond to O is broken or made if it passes that by 0.15 Å on both sides. Coordinates are in Å from the O, the vacant site, the H or the middle of two H.", "film's_making": "The film is modelled by 8 cubic, periodic and stoichiometric cells of 168 atoms, with no surface and no hydrogen of their own. A learned potential cooled each from a melt, at 10 K/ps from 1,900 to 700 K, at no pressure. r²SCAN relaxed the cells to zero pressure, though a cube keeps a shear stress of about 1 GPa, and aged them: it put a vacancy (neutral, and +2) or a proton at each O, or a hydride beside each metal atom, relaxed, undid that and relaxed again, and kept any form that was over 0.04 eV lower with no O–O or metal–metal bond. A wider search can still find lower ones. A sputtered or ALD film isn't made so, and its structure may differ.", "known_errors": "At 34 sites r²SCAN's search was repeated with twice the effort and another seed. Of their 50 lowest barriers, 37 stayed within 0.05 eV. The rest moved by a median of 24%, and three several-fold, mostly as the defect began in another form. At the full cutoff and with opposite finite differences, 12 hops' r²SCAN prefactors moved by 0.08 of a decade (root mean square; 20%), but the harmonic approximation itself wasn't tested. Converged again in cells eight times as large, in r²SCAN at the lower cutoff, 61 barriers moved by 0.10 eV (root mean square; 12% of their mean), and most where the defect rearranges the film widely. Nine more had saddles whose filled level lay over r²SCAN's conduction edge or within 0.3 eV of it, and at least four of those ionised. Even with their electrons kept at the defect, the nine fell by 25% on average (17% in HSE06 at those structures), and two by over 75%. At the same structures, 31 r²SCAN barriers differed in VASP by 0.05 eV (root mean square; 6%). Against the RPA at the same structures, 36 barriers of defects with H were on average 12% lower in r²SCAN, and 7 to 8% in HSE06 and DD-PBE0, while HISS's scattered by 12%. For 24 of bare vacancies, the root mean square difference was 5% in HSE06 and DD-PBE0, 10% in r²SCAN and 14% in HISS. ", "lab_check": "We found no measured barrier or rate that is known to be this defect's, so these values are unchecked. Models of films' anneals and transistors' drift that were built on like calculations have missed their tests against measurements.", "cell": {"atoms": "In42 Ga14 Zn14 O98", "side_Å": 13.01, "film's_density_g/cm³": 6.27}, "site": "cell 1, site 112 (In2Ga), an O that was chosen at random, apart from its cell's others", "charges": [{"charge": "+2", "start": {"vacant_O_site_in_the_perfect_film": {"its_metals_(and_how_many_O_each_has)": "Ga at 1.83 Å (4 O), In at 2.11 Å (6 O), In at 2.13 Å (5 O)", "Bader_charge_e": -1.28, "electron's_potential_energy_over_the_mean_at_O_eV": 0.11}}, "search": "12 relaxations at neighbouring places, 34 NEBs and 37 saddles", "hops": [{"hop": "the vacancy moves", "saddles_on_the_way": 1, "film's_change": {"furthest_move": "O by 2.06 Å", "move_over_0.5_Å": "12 O and 1 In", "bonds_broken": "4 In–O", "bonds_made": "2 In–O and 1 Zn–O"}, "saddle": {"its_unstable_mode_moves_most": "O", "moving_O's_metals": "Ga at 1.79 Å (4 O), In at 2.04 Å (5 O)", "atoms_within_3.5_Å_of_the_moving_O_xyz": "O 0.00 0.00 0.00; Ga -1.14 0.62 -1.23; In 0.66 0.70 1.80; O 1.68 -1.19 1.81; O 1.07 -2.47 -0.63; O -2.73 -0.05 -0.52; In -2.45 -1.03 1.33; O -1.07 2.46 -1.37; O -0.93 -0.27 -2.88; In 2.80 -1.36 -0.07; O -0.86 -0.15 2.99; In 0.53 -1.81 -2.48; O 0.77 2.77 1.50; O 2.42 -0.73 -2.31; In 0.72 -3.14 1.31", "imaginary_wavenumber_cm⁻¹": 114}, "end": {"metals_about_the_emptied_site": "In3Zn"}, "end_over_the_start_eV": {"r²SCAN": 0.1, "HSE06": -0.11, "DD-PBE0": -0.12, "HISS": -0.33, "HSE06, relaxed": -0.09}, "barrier_eV": {"r²SCAN": 0.44, "HSE06": 0.24, "DD-PBE0": 0.22, "HISS": 0.01, "HSE06, relaxed": 0.25}, "barrier's_range_across_methods": {"eV": 0.43, "percent_of_their_mean": 188}, "zero-point_change_eV": 0.07, "rates": {"100 °C": {"prefactor_THz": 0.17, "log10_of_the_rate_per_second": {"r²SCAN": 5.3, "HSE06": 8.1, "DD-PBE0": 8.2, "HSE06, relaxed": 7.8}, "range_in_decades": 3.0}, "250 °C": {"prefactor_THz": 0.24, "log10_of_the_rate_per_second": {"r²SCAN": 7.1, "HSE06": 9.1, "DD-PBE0": 9.3, "HSE06, relaxed": 8.9}, "range_in_decades": 2.1}, "400 °C": {"prefactor_THz": 0.28, "log10_of_the_rate_per_second": {"r²SCAN": 8.1, "HSE06": 9.7, "DD-PBE0": 9.8, "HSE06, relaxed": 9.6}, "range_in_decades": 1.6}}, "notes": ["No rate is given where the highest saddle counted, with its zero-point energy, is under 2kT, or where it would pass kT/h, as the theory then fails."]}, {"hop": "the vacancy moves", "saddles_on_the_way": 2, "at_the_highest": "a rearrangement on the way", "film's_change": {"furthest_move": "O by 2.32 Å", "move_over_0.5_Å": "10 O, 1 Zn, 1 Ga and 1 In", "bonds_broken": "5 In–O, 2 Ga–O and 1 Zn–O", "bonds_made": "3 In–O, 2 Ga–O and 3 Zn–O"}, "saddle": {"its_unstable_mode_moves_most": "O", "moving_O's_metals": "In at 2.14 Å (5 O), In at 2.31 Å (6 O), In at 2.34 Å (7 O)", "atoms_within_3.5_Å_of_the_moving_O_xyz": "O 0.00 0.00 0.00; In -0.61 -0.24 2.03; In 1.20 -1.97 -0.03; In -0.22 2.32 -0.15; Ga -1.96 -0.86 -1.01; O -0.95 -2.45 -0.41; Zn 2.65 0.63 0.27; O -2.27 1.01 -1.19; O -0.83 1.87 1.93; O 0.28 -2.19 1.93; O 2.03 2.14 -0.56; O 1.21 -2.08 -2.23; O 3.15 -1.17 0.14", "imaginary_wavenumber_cm⁻¹": 144}, "end": {"metals_about_the_emptied_site": "In3Zn"}, "end_over_the_start_eV": {"r²SCAN": -0.03, "HSE06": -0.09, "DD-PBE0": -0.09, "HISS": -0.11, "HSE06, relaxed": -0.1}, "barrier_eV": {"r²SCAN": 0.54, "HSE06": 0.6, "DD-PBE0": 0.6, "HISS": 0.67, "HSE06, relaxed": 0.61}, "barrier's_range_across_methods": {"eV": 0.13, "percent_of_their_mean": 21}, "zero-point_change_eV": -0.03, "other_saddles_that_slow_it": [{"over_r²SCAN's_highest_eV": {"r²SCAN": -0.13, "HSE06": -0.17, "DD-PBE0": -0.17, "HISS": -0.23}, "imaginary_wavenumber_cm⁻¹": 69, "zero-point_change_eV": -0.01, "prefactor_THz": {"100 °C": 18.0, "250 °C": 18.0, "400 °C": 18.0}}], "rates": {"100 °C": {"prefactor_THz": 61.0, "log10_of_the_rate_per_second": {"r²SCAN": 6.4, "HSE06": 5.7, "DD-PBE0": 5.7, "HISS": 4.7, "HSE06, relaxed": 5.6}, "range_in_decades": 1.7}, "250 °C": {"prefactor_THz": 57.0, "log10_of_the_rate_per_second": {"r²SCAN": 8.5, "HSE06": 8.0, "DD-PBE0": 8.0, "HISS": 7.3, "HSE06, relaxed": 7.9}, "range_in_decades": 1.2}, "400 °C": {"prefactor_THz": 55.0, "log10_of_the_rate_per_second": {"r²SCAN": 9.6, "HSE06": 9.2, "DD-PBE0": 9.2, "HISS": 8.7, "HSE06, relaxed": 9.1}, "range_in_decades": 0.9}}, "notes": ["Its rates count the other saddle given too, while the barrier and the prefactor beside them are those of r²SCAN's highest alone. A height over it is from single points at both saddles, as the search left them, with spin tested only at a narrow gap. Relaxed HSE06 takes HSE06's."]}, {"hop": "the vacancy moves", "saddles_on_the_way": 4, "film's_change": {"furthest_move": "O by 1.54 Å", "move_over_0.5_Å": "7 O, 2 Ga and 1 Zn", "bonds_broken": "2 In–O, 2 Ga–O and 1 Zn–O", "bonds_made": "2 In–O, 3 Ga–O and 2 Zn–O"}, "saddle": {"its_unstable_mode_moves_most": "O", "moving_O's_metals": "In at 1.98 Å (5 O), In at 2.01 Å (5 O)", "atoms_within_3.5_Å_of_the_moving_O_xyz": "O 0.00 0.00 0.00; In 1.77 0.89 -0.05; In -1.64 -1.08 -0.42; O -0.30 -2.90 0.16; O 2.75 -1.09 0.02; Ga 0.19 0.16 -2.98; O -1.49 -1.14 2.35; O -1.53 -0.53 -2.56; O 1.45 -1.16 -2.41; O -3.08 0.19 0.38; In 0.27 -2.25 2.18; O -1.54 2.09 2.22; O 1.55 3.04 -0.10; In 1.68 -2.95 -0.66; Ga -1.33 0.53 3.17", "imaginary_wavenumber_cm⁻¹": 146}, "end": {"metals_about_the_emptied_site": "In3Ga"}, "end_over_the_start_eV": {"r²SCAN": 0.07, "HSE06": 0.03, "DD-PBE0": 0.03, "HISS": -0.01, "HSE06, relaxed": 0.04}, "barrier_eV": {"r²SCAN": 0.75, "HSE06": 0.73, "DD-PBE0": 0.73, "HISS": 0.7, "HSE06, relaxed": 0.74}, "barrier's_range_across_methods": {"eV": 0.04, "percent_of_their_mean": 6}, "zero-point_change_eV": -0.01, "rates": {"100 °C": {"prefactor_THz": 3.3, "log10_of_the_rate_per_second": {"r²SCAN": 2.5, "HSE06": 2.7, "DD-PBE0": 2.7, "HISS": 3.0, "HSE06, relaxed": 2.6}, "range_in_decades": 0.6}, "250 °C": {"prefactor_THz": 3.2, "log10_of_the_rate_per_second": {"r²SCAN": 5.3, "HSE06": 5.5, "DD-PBE0": 5.5, "HISS": 5.7, "HSE06, relaxed": 5.4}, "range_in_decades": 0.4}, "400 °C": {"prefactor_THz": 3.1, "log10_of_the_rate_per_second": {"r²SCAN": 6.9, "HSE06": 7.0, "DD-PBE0": 7.0, "HISS": 7.2, "HSE06, relaxed": 7.0}, "range_in_decades": 0.3}}}]}, {"charge": "0", "start": {"vacant_O_site_in_the_perfect_film": {"its_metals_(and_how_many_O_each_has)": "Ga at 1.83 Å (4 O), In at 2.11 Å (6 O), In at 2.13 Å (5 O)", "Bader_charge_e": -1.28, "electron's_potential_energy_over_the_mean_at_O_eV": 0.11}, "trapped_electrons": {"of_the_highest_filled_level": "Ga with 3 O has 26% (and gains 0.77 e), In with 5 O has 11% (and gains 0.31 e)", "closest_of_those_metals": "Ga–In at 2.96 Å, against 3.49 in the perfect film"}}, "search": "13 relaxations at neighbouring places, 11 NEBs and 12 saddles", "ionising": "It can give electrons to the conduction band. In r²SCAN the lowest such way found has its top 0.07 eV over the start. That is only an upper bound, and has no rate, since the band lies well over its true edge at this k-point.", "hops": "None with a converged saddle and its electrons trapped all the way was found within about 3.5 eV, which doesn't show that there is none."}], "note_on_the_runs": "A run of rough relaxations has up to four, with the time of all and the steps of the longest.", "run_times": ["rough r²SCAN relaxations of a search, in our DFT code, 7 runs (167 atoms): 56 to 492 s each on 8 vCPUs (AMD EPYC).", "rough r²SCAN bands, with their saddles and descents, in our DFT code, 45 runs (167 atoms): 128 to 2,096 s each on 8 vCPUs (AMD EPYC, Intel Xeon).", "r²SCAN saddle search and single point, in our DFT code, 4 runs (167 atoms): 351 to 429 s each on 8 vCPUs (AMD EPYC).", "single points in HSE06, DD-PBE0, HISS, with the search for lower states, in our DFT code, 6 runs (167 atoms): 37 to 58 s each on one H200.", "HSE06 saddle search and single point, in our DFT code, 3 runs (167 atoms): 28 to 38 s each on one H200.", "r²SCAN relaxation and single point, in our DFT code, 3 runs (167 atoms): 218 to 294 s each on 8 vCPUs (AMD EPYC).", "HSE06 relaxation and single point, in our DFT code, 3 runs (167 atoms): 26 to 33 s each on one H200.", "the whole cell's rough r²SCAN force constants, by finite differences, in our DFT code, 4 runs (167 atoms): 168 to 212 s each on one H200.", "the whole cell's rough r²SCAN force constants, by finite differences, in our DFT code (167 atoms): 219 s on one H100.", "single points in r²SCAN, HSE06, DD-PBE0, HISS, with the search for lower states, in our DFT code, 3 runs (167 atoms): 41 to 66 s each on one H100."]}